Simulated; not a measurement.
{"formula": "Rb2Ag2SiS4", "space_group": "C2/c", "property": "Bader charges", "method": {"name": "r²SCAN+rVV10, with Bader's analysis of the density", "program": "our DFT code", "known_error": "In our tests on over 100 crystals, our DFT code's and VASP's mean charges of an element differed by 0.01 e in the median, and by about 0.3 e at most, in perchlorates, where our DFT code's match a calculation with all the electrons."}, "notes": ["A Bader charge is not an oxidation state: in a salt it's usually smaller, and in an alloy it also counts how the atoms share the space.", "Our own script averages the atoms' charges, and gives any maximum of the density on a bond between two like atoms of a non-metal or metalloid to those atoms.", "The remaining notes are on the crystal's structure and ground state.", "r²SCAN+rVV10 puts Cu's and Ag's filled d levels too high, so such a compound's gap is typically 0.6 to 1.1 eV too narrow, and can close."], "structure": {"cell": {"a": 7.371, "b": 21.81, "c": 6.295, "beta": 115.83}, "sites": [["Rb", "4e", 0, 0.0587, 0.25], ["Rb", "4e", 0, 0.808, 0.25], ["Ag", "4e", 0, 0.3186, 0.25], ["Ag", "4e", 0, 0.4646, 0.25], ["Si", "4e", 0, 0.6229, 0.25], ["S", "8f", 0.1971, 0.3213, 0.6637], ["S", "8f", 0.1995, 0.4327, 0.0393]], "relaxed_in": "r²SCAN+rVV10", "starting_structure": "a guess, made by putting other elements into another crystal's structure, and relaxing or resizing it with learned potentials"}, "values": {"mean_charges_e": {"Rb": 0.82, "Ag": 0.35, "Si": 2.66, "S": -1.25}, "mean_basin_volumes_Å3": {"Rb": 27.3, "Ag": 22.9, "Si": 5.8, "S": 30.4}}, "ground_state": {"method": "r²SCAN+rVV10", "program": "our DFT code", "energy_above_hull_meV_per_atom": 0, "magnetic_order": "none"}, "run_times": {"this_property": ["Our DFT code, r²SCAN+rVV10 single point with Bader charges (18 atoms, 90 k-points): 17 s on 16 vCPUs (Intel Xeon)."]}}